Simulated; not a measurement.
{"formula": "Tl4PoSe5", "space_group": "I4/m", "property": "Bader charges", "method": {"name": "r²SCAN+rVV10, with Bader's analysis of the density", "program": "our DFT code", "known_error": "In our tests on over 100 crystals, our DFT code's and VASP's mean charges of an element differed by 0.01 e in the median, and by about 0.3 e at most, in perchlorates, where our DFT code's match a calculation with all the electrons."}, "notes": ["A Bader charge is not an oxidation state: in a salt it's usually smaller, and in an alloy it also counts how the atoms share the space.", "Our own script averages the atoms' charges, and gives any maximum of the density on a bond between two like atoms of a non-metal or metalloid to those atoms.", "Electrons between the atoms, as in an electride, count as an atom's unless the density has a maximum there.", "The values leave out spin–orbit coupling.", "The remaining notes are on the crystal's structure and ground state.", "Nearly all the compounds of Po from which the hull is built are copies of like elements' compounds, so a missing competing phase is likelier than usual."], "structure": {"cell": {"a": 9.653, "c": 5.987}, "sites": [["Tl", "8h", 0.1973, 0.4041, 0], ["Po", "2a", 0, 0, 0], ["Se", "2b", 0, 0, 0.5], ["Se", "8h", 0.0985, 0.7162, 0]], "relaxed_in": "r²SCAN+rVV10", "starting_structure": "a guess, made by putting other elements into another crystal's structure, with its cell estimated from like compounds, by learned potentials and a fit to DFT's volumes"}, "values": {"mean_charges_e": {"Tl": 0.6, "Po": 0.95, "Se": -0.67}, "mean_basin_volumes_Å3": {"Tl": 26.3, "Po": 25.9, "Se": 29.6}}, "ground_state": {"method": "r²SCAN+rVV10", "program": "our DFT code", "energy_above_hull_meV_per_atom": 35, "magnetic_order": "none"}, "run_times": {"this_property": ["Our DFT code, r²SCAN+rVV10 single point with Bader charges (10 atoms, 320 k-points): 16 s on 16 vCPUs (Intel Xeon)."]}}